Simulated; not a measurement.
{"series": "Ordered monolayers: R = undec-10-enyl; bare Cu₂O(111); 3.23 molecules per nm²", "what_changes": "the head", "about": "These values are gathered from the members' own records, and the series may have further members that aren't given here. A pair of members is compared in the methods that have both. The methods disagree on it if two put it in opposite orders, each by more than any stated margin, and it's otherwise too close to tell if one is within that margin. Signs are counted likewise. A percentage is null where the mean size is within the margin. Agreement between methods doesn't show that they're right.", "quantities": [{"quantity": "the energy of the equation, per molecule, in eV", "methods_and_checks": ["Plane-wave PAW DFT in VASP 6.6.1, at 0 K with no vibrations. rev-vdW-DF2 relaxed the structures, and r²SCAN+rVV10, optB88-vdW and BEEF-vdW are single points on those. These calculations missed our marks against measured monolayers, as their changes of work function are off by 69 to 87%, mostly too negative, and their energies are unchecked. A second, harder search of 55 random layers found a packing over 0.1 eV lower for 3 of them, by up to 0.3 eV (16%). It moved their changes of work function, which depend strongly on the packing, by about 0.14 eV (12%) on average, and by up to 1.6 eV."], "members": [{"member": "R–COOH → RCOO* + H*", "note": "Protons moved as it relaxed. In each cell the molecules have given none to the face, where by the equation they give 1. The values are of the relaxed structure. One of the face's Cu has moved by 1.7 Å under the layer, and the values include that change of the face.", "rev-vdW-DF2": -2.25, "r²SCAN+rVV10": -2.36, "optB88-vdW": -2.65, "BEEF-vdW": -1.93}, {"member": "R–PO(OH)₂ → RPO₃H* + H*", "note": "One of the face's Cu has moved by 1.4 Å under the layer, and the values include that change of the face.", "rev-vdW-DF2": -2.91, "r²SCAN+rVV10": -3.08, "optB88-vdW": -3.38, "BEEF-vdW": -2.6}, {"member": "R–SH → RS* + H*", "note": "One of the face's Cu has moved by 1.4 Å under the layer, and the values include that change of the face.", "rev-vdW-DF2": -2.42, "r²SCAN+rVV10": -2.62, "optB88-vdW": -2.79, "BEEF-vdW": -2.17}], "agreement": {"margin": 0.1, "all methods": {"on_each_member's_sign": {"agree": 3, "disagree": 0}, "on_each_pair's_order": {"agree": 3, "disagree": 0}}, "r²SCAN+rVV10 against rev-vdW-DF2": {"on_each_member's_sign": {"agree": 3, "disagree": 0}, "on_each_pair's_order": {"agree": 3, "disagree": 0}, "mean_difference": -0.16, "mean_absolute_difference_as_percent_of_the_mean_size": 6.3, "mean_absolute_difference_in_changes_between_members_as_percent_of_their_mean_size": 13.6}, "optB88-vdW against rev-vdW-DF2": {"on_each_member's_sign": {"agree": 3, "disagree": 0}, "on_each_pair's_order": {"agree": 3, "disagree": 0}, "mean_difference": -0.413, "mean_absolute_difference_as_percent_of_the_mean_size": 16.4, "mean_absolute_difference_in_changes_between_members_as_percent_of_their_mean_size": 15.2}, "BEEF-vdW against rev-vdW-DF2": {"on_each_member's_sign": {"agree": 3, "disagree": 0}, "on_each_pair's_order": {"agree": 3, "disagree": 0}, "mean_difference": 0.293, "mean_absolute_difference_as_percent_of_the_mean_size": 11.6, "mean_absolute_difference_in_changes_between_members_as_percent_of_their_mean_size": 10.6}}}, {"quantity": "the change of work function, in eV", "methods_and_checks": ["Plane-wave PAW DFT in VASP 6.6.1, at 0 K with no vibrations. rev-vdW-DF2 relaxed the structures, and r²SCAN+rVV10, optB88-vdW and BEEF-vdW are single points on those. These calculations missed our marks against measured monolayers, as their changes of work function are off by 69 to 87%, mostly too negative, and their energies are unchecked. A second, harder search of 55 random layers found a packing over 0.1 eV lower for 3 of them, by up to 0.3 eV (16%). It moved their changes of work function, which depend strongly on the packing, by about 0.14 eV (12%) on average, and by up to 1.6 eV."], "members": [{"member": "R–COOH → RCOO* + H*", "note": "Protons moved as it relaxed. In each cell the molecules have given none to the face, where by the equation they give 1. The values are of the relaxed structure. One of the face's Cu has moved by 1.7 Å under the layer, and the values include that change of the face.", "rev-vdW-DF2": -0.99, "r²SCAN+rVV10": -1.02, "optB88-vdW": -0.99, "BEEF-vdW": -0.9}, {"member": "R–PO(OH)₂ → RPO₃H* + H*", "note": "One of the face's Cu has moved by 1.4 Å under the layer, and the values include that change of the face.", "rev-vdW-DF2": -0.57, "r²SCAN+rVV10": -0.56, "optB88-vdW": -0.57, "BEEF-vdW": -0.44}, {"member": "R–SH → RS* + H*", "note": "One of the face's Cu has moved by 1.4 Å under the layer, and the values include that change of the face.", "rev-vdW-DF2": -1.05, "r²SCAN+rVV10": -1.02, "optB88-vdW": -1.05, "BEEF-vdW": -0.93}], "agreement": {"margin": 0.3, "all methods": {"on_each_member's_sign": {"agree": 3, "disagree": 0}, "on_each_pair's_order": {"agree": 2, "disagree": 0, "too_close_to_tell": 1}}, "r²SCAN+rVV10 against rev-vdW-DF2": {"on_each_member's_sign": {"agree": 3, "disagree": 0}, "on_each_pair's_order": {"agree": 2, "disagree": 0, "too_close_to_tell": 1}, "mean_difference": 0.00333, "mean_absolute_difference_as_percent_of_the_mean_size": 2.7, "mean_absolute_difference_in_changes_between_members_as_percent_of_their_mean_size": 12.5}, "optB88-vdW against rev-vdW-DF2": {"on_each_member's_sign": {"agree": 3, "disagree": 0}, "on_each_pair's_order": {"agree": 2, "disagree": 0, "too_close_to_tell": 1}, "mean_difference": 0.0, "mean_absolute_difference_as_percent_of_the_mean_size": 0.0, "mean_absolute_difference_in_changes_between_members_as_percent_of_their_mean_size": 0.0}, "BEEF-vdW against rev-vdW-DF2": {"on_each_member's_sign": {"agree": 3, "disagree": 0}, "on_each_pair's_order": {"agree": 2, "disagree": 0, "too_close_to_tell": 1}, "mean_difference": 0.113, "mean_absolute_difference_as_percent_of_the_mean_size": 13.0, "mean_absolute_difference_in_changes_between_members_as_percent_of_their_mean_size": 8.3}}}]}